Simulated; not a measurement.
{"formula": "PbCm2Si2S8", "space_group": "Cc", "property": "magnetic ordering temperature, exchange couplings and magnons", "method": {"name": "r²SCAN fit to collinear orders' energies, with a classical Monte Carlo", "program": "The DFT code and UppASD 6.0.2", "known_error": "Our tests had too few crystals with such spins to give its error."}, "notes": ["These values belong to the calculated collinear order, which may well not be the real one, and another order would have others.", "The couplings are from the energies of collinear orders, with the relaxed crystal held. 26 runs were made, in cells of up to 52 atoms. The k-meshes have 8 to 16 points.", "The Curie–Weiss temperature is much rougher than an ordering temperature, and can have the wrong sign where couplings compete.", "With the same couplings, quantum spins S would have mean-field and Curie–Weiss temperatures (S + 1)/S times as large as these classical ones.", "An element's sites are numbered as they come in the structure.", "The remaining notes are on the crystal's structure and ground state.", "Nearly all the compounds of Cm from which the hull is built are copies of like elements' compounds, so a missing competing phase is likelier than usual.", "The gap in r²SCAN is typically 20 to 30% too narrow, by our tests.", "With spin–orbit coupling a gap in r²SCAN is usually too narrow, so it needn't be nearer the real one than the gap without.", "r²SCAN can choose the wrong magnetic order, or give one to a crystal that really has none."], "caution": "The crystal's structure or ground state is in some doubt; see the notes after the results.", "structure": {"cell": {"a": 15.341, "b": 9.091, "c": 10.111, "beta": 119.21}, "sites": [["Pb", "4a", 0, 0.0789, 0], ["Cm", "4a", 0.1663, 0.4396, 0.4842], ["Cm", "4a", 0.3207, 0.0983, 0.9906], ["Si", "4a", 0.0772, 0.2684, 0.7184], ["Si", "4a", 0.2534, 0.2364, 0.2613], ["S", "4a", 0.0966, 0.0588, 0.8208], ["S", "4a", 0.1086, 0.3255, 0.1756], ["S", "4a", 0.2247, 0.3502, 0.7941], ["S", "4a", 0.255, 0.016, 0.1948], ["S", "4a", 0.3229, 0.2397, 0.5017], ["S", "4a", 0.3263, 0.3654, 0.168], ["S", "4a", 0.4965, 0.0915, 0.2857], ["S", "4a", 0.4991, 0.2325, 0.9777]], "relaxed_in": "r²SCAN", "starting_structure": "a guess, made by putting other elements into another crystal's structure, with its cell estimated from like compounds, by learned potentials and a fit to DFT's volumes"}, "values": {"curie_temperature_K": null}, "ground_state": {"method": "r²SCAN", "program": "dft", "energy_above_hull_meV_per_atom": 0, "magnetic_order": "ferromagnetic", "kind_of_order_is_decided_in_this_method": false}, "notes_on_the_results": {"notes": ["Because of the f moments of Cm, none of the figures below is given as a value.", "They are fitted to E = −Σ J e·e over pairs of unit vectors, so a positive J favours parallel spins. There are 16 couplings, out to 8.9 Å, which take in those of longer bonds. Of the couplings, 3 are too small to tell from none, and taken as none. The fit misses the energies by 0.00 meV per spin, where those energies span 1.3 meV per spin. The spins are Cm1 7.0 and Cm2 7.0 μB, by the orders' net moments. Spin–orbit coupling is left out, and the functional describes the f moments of Cm badly, so what follows may be far from the truth.", "The chief couplings in meV, each with the first atom's number of such neighbours: Cm1–Cm2 +0.51 (1 at 4.81 Å), +0.10 (1 at 5.35 Å), +0.11 (1 at 5.42 Å), +0.01 (1 at 5.42 Å), +0.40 (1 at 5.44 Å), −0.12 (1 at 7.19 Å), −0.10 (1 at 7.47 Å), −0.03 (1 at 8.78 Å); Cm1–Cm1 +0.33 (2 at 5.17 Å), +0.01 (2 at 7.64 Å), −0.02 (2 at 8.85 Å); Cm2–Cm2 +0.29 (2 at 5.36 Å), −0.10 (2 at 7.36 Å).", "All of one atom's couplings add up to: Cm1 +1.52, Cm2 +1.26 meV.", "Cooled in UppASD, the model ends in another collinear order, 0.04 meV per spin below this order. That gain is 5.5% of the cooled state's energy. In that state the Cm1–Cm2 pairs at 5.35 Å that are parallel in this order have a mean cosine of −1.00, and the Cm2–Cm2 pairs at 7.36 Å that are parallel in this order have a mean cosine of −1.00.", "In a classical Monte Carlo (UppASD) the cooled state orders at 2.8 K, against 5.7 K in mean field. That state isn't the collinear order that was calculated. The Curie–Weiss temperature is +5.4 K for these classical spins.", "The remaining notes are on the crystal's structure and ground state.", "The magnetic order is undecided, since the lowest states are too close to rank with confidence."]}, "run_times": {"this_property": ["r²SCAN single point, 26 runs (spin-polarised): from 22 s (26 atoms, 16 k-points) to 4.3 min (52 atoms, 15 k-points) on 16 vCPUs, summing to 43 min.", "UppASD, classical Heisenberg Monte Carlo temperature scan with the model's ground state (4 spins and 26 couplings per cell, supercells of some thousands of spins): 29 s on 16 vCPUs (Intel Xeon).", "Together these used 12 vCPU-hours."]}}